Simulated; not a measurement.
{"formula": "Ca3Ni6GaB2", "space_group": "R-3m", "property": "a calculation that gave no result", "of": {"calculation": "a search for hops in a learned potential", "settings": {"ion": "Ni", "by": "vacancy"}}, "method": {"name": "a search for hops in a learned potential, for the crystal as relaxed in r²SCAN", "program": "UPET 0.3.1, and the DFT code"}, "structure": {"cell": {"a": 5.208, "c": 20.917}, "sites": [["Ca", "3a", 0, 0, 0], ["Ca", "6c", 0, 0, 0.144], ["Ni", "18h", 0.1642, 0.8358, 0.3974], ["Ga", "3b", 0, 0, 0.5], ["B", "6c", 0, 0, 0.3306]], "relaxed_in": "r²SCAN", "starting_structure": "a guess, made by putting other elements into another crystal's structure, and relaxing or resizing it with learned potentials"}, "ground_state": {"method": "r²SCAN", "program": "dft", "energy_above_hull_meV_per_atom": 0, "magnetic_order": "none"}, "notes_on_the_results": {"notes": ["No barrier is given for Ni by vacancies in all three directions, since the search in the learned potential failed to reach the saddle of a hop that may decide the barrier, and a second search, in PET-OMat, gave no sound path either. So DFT had no sound path to calculate. The search ran in the learned potential PET-MAD, in a supercell of 48 atoms that repeats every 9.2 Å, with the crystal's lattice held. The vacancy and its saddles were then relaxed again in a cell of 288 atoms (15.2 Å), whose energies are given. Energies are counted from the vacancy's lowest form. The lowest hops are one of 2.57 Å along a, with its saddle at 1.50 eV; one of 2.68 Å along c, at 1.67 eV; one of 2.64 Å along a, at 2.08 eV. Of 12 candidate hops, 3 were followed to a saddle. Halfway along, and roughly relaxed by the potential in the smaller cell, one hop whose saddle wasn't reached lies at 1.24 eV (though its saddle is probably over 3.95). The search broke down there, so that is no result. Its band had its highest image at 4.93 eV when given up, which is no result either. The search was then repeated with PET-OMat as the potential. As the potential relaxes them, without DFT, the hops that it followed to a saddle cross the crystal in all three directions at 4.77 eV, which fails a check and may be far off. That figure doesn't count as a value. Every barrier, place, length and energy here, but the perfect crystal's, comes from structures that the learned potential relaxed and DFT didn't. Fixed settings of the search for hops, unless a run says otherwise: BFGS relaxes the defect's forms to 0.015 eV/Å or for 150 steps, whichever comes first. Each hop is first relaxed halfway along, in up to 5 of the roomiest ways past the atoms in between. Only hops that may bear on a barrier, and a few more, get a band, by one of those ways. Another way gets one only if its middle lies below that band's top, so a lower way can be missed. A band starts with 5 to 9 images between its ends, and has springs of 1 eV/Å² and the improved tangent. FIRE moves it to 0.3 eV/Å or for 25 steps, and then, with its top image climbing and looser limits for the others, to 0.04 eV/Å or for 80 steps. A band that passes a resting place is split there. A top image that hasn't settled is then moved on its own, by BFGS. A hop is given up if its ends relax to other places, if over 0.12 eV/Å is left on its top image, or if an atom jumps over 2.2 Å between images. In a larger cell BFGS relaxes each form and saddle to 0.01 eV/Å or for 110 steps, with a saddle kept from moving along its unstable mode, or along its band if none is found. It counts as lost there if its fastest atom's distance to one of its 4 nearest neighbours changes by over 0.3 Å. Any band still running 120 minutes into the search is stopped, and so is any relaxation at 180 minutes. Fixed settings of the denser bands in PET-MAD: up to 12 hops that still have no saddle, and may decide the easiest path or the barrier that was asked for, get such bands from two starts, and keep the lower. Those have 7 to 35 images between their ends, whatever number the run has set, and springs of 5 eV/Å². FIRE moves them whole for up to 250 steps, and only then do their top images climb, by BFGS. They are given up 220 minutes into the search, and in this potential the search's other two limits on time are 180 minutes longer than usual. In the supercell the potential has 1.69 eV for the saddle that limits its own easiest path, and on the same structures, with no atom moved, a second potential, PET-OMat, has 1.64 eV."]}, "run_times": {"this_calculation": ["The learned potential PET-MAD, relaxations and nudged elastic bands for a vacancy's hops, then single points of the smaller cell in PET-OMat (47 atoms, at least 3 paths, minima and saddles relaxed again with 287 atoms): 48 min on 16 vCPUs (AMD EPYC).", "The learned potential PET-OMat, relaxations and nudged elastic bands for a vacancy's hops, then single points of the smaller cell in PET-MAD (47 atoms, at least 9 paths, minima and saddles relaxed again with 287 atoms): 1.7 h on 16 vCPUs (AMD EPYC).", "Together these used 40 vCPU-hours."]}}